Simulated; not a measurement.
{"formula": "LiLuF4", "space_group": "I4_1/a", "property": "the elastic constants, and the bulk, shear and Young's moduli", "method": {"name": "small strains, starting from the crystal as relaxed in PBEsol", "program": "our DFT code", "run_in": "PBEsol", "as_run": ["Our DFT code strained the relaxed crystal, in PBEsol."], "in_general": "The cell is strained slightly along each independent direction, its atoms are relaxed, and the elastic constants are read from the stresses, in the ground state's own method and magnetic order. The moduli are Hill's means for a dense polycrystal at 0 K. They say how a perfect crystal gives at first, and nothing of when it yields or breaks. Our DFT code, VASP or ABINIT gives the forces and stresses, and our own scripts fit the constants to them. Outside our DFT code they also relax the atoms, and they correct VASP's stress for its cutoff."}, "notes": ["Our DFT code strained the relaxed crystal, in PBEsol."], "values": {"bulk_modulus_in_GPa": 89, "shear_modulus_in_GPa": 34, "Young's_modulus_in_GPa": 91}, "structure": {"origin_choice": 2, "cell": {"a": 5.12, "c": 10.479}, "sites": [["Li", "4a", 0, 0.25, 0.125], ["Lu", "4b", 0, 0.25, 0.625], ["F", "16f", 0.1676, 0.034, 0.7941]], "relaxed_in": "PBEsol", "starting_structure": "a guess, made by putting other elements into another crystal's structure, and relaxing or resizing it with learned potentials"}, "notes_on_the_results": {"notes": ["Elastic constants in GPa (atoms relaxed under strains of about 1%, x along a and y in the plane of a and b): C₁₁ = 132, C₁₂ = 56.0, C₁₃ = 65.0, C₃₃ = 172, C₄₄ = 40.2, C₆₆ = 21.3, C₁₆ = 11.3.", "A polycrystal, by Hill's mean: bulk modulus 88.9 GPa, shear modulus 34.3 GPa, Young's modulus 91.1 GPa, Poisson's ratio 0.33."]}, "run_times": {"this_calculation": ["Our DFT code, PBEsol relaxation in a fixed cell for the elastic constants, 3 runs (12 atoms, 128 k-points): from 6 s (1 step) to 43 s (4 steps) on 4 vCPUs, summing to 92 s.", "Our DFT code, PBEsol relaxation in a fixed cell for the elastic constants, 2 runs (12 atoms, 128 k-points, 4 steps): 15 to 17 s each on 16 vCPUs (Intel Xeon).", "Together these used 15 vCPU-minutes."]}}